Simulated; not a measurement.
{"formula": "CeP2Se6", "space_group": "P4_2/m", "property": "effective masses", "method": {"name": "r²SCAN+rVV10 without spin–orbit coupling or phonons, as the bare bands' conductivity masses, averaged over each edge's carriers at 300 K", "program": "The DFT code and BoltzTraP2 26.3.1"}, "notes": ["A carrier's mass is the harmonic mean over directions.", "The distance to the next band is the least at one k-point, among the states within 0.1 eV of the edge.", "A density-of-states mass gives the effective density of states at 300 K, and can lie under the conductivity mass where a band isn't parabolic.", "Values are capped at 50 mₑ. A heavier mass is only rough, and the interpolation's noise can make it far too light.", "The remaining notes are on the crystal's structure and ground state.", "r²SCAN leaves the 4f electron of trivalent Ce at the Fermi level, which can make an insulator a metal. A partly filled 4f shell has several states in r²SCAN, and a calculation can end in one that is up to 0.1 eV per atom above the lowest."], "caution": "Some of these results are doubtful; see the notes after them.", "values": {"electron_mass_mₑ": 32, "electron_masses_by_direction_mₑ": {"in the ab plane": "over 50", "along c": 14}, "electron_density_of_states_mass_mₑ": 23, "effective_density_of_conduction_states_at_300_K_per_cm3": 2.7e+21, "conduction_bottom_at": "Z", "distance_to_the_next_conduction_band_eV": 0.0, "hole_mass_mₑ": 2.4, "hole_masses_by_direction_mₑ": {"in the ab plane": 5.2, "along c": 1.2}, "hole_density_of_states_mass_mₑ": 5.1, "effective_density_of_valence_states_at_300_K_per_cm3": 2.9e+20, "valence_top_at": "X", "distance_to_the_next_valence_band_eV": 0.0}, "structure": {"cell": {"a": 7.008, "c": 10.336}, "sites": [["Ce", "2e", 0, 0, 0.25], ["P", "4j", 0.0598, 0.3506, 0], ["Se", "4j", 0.1949, 0.8314, 0], ["Se", "8k", 0.2313, 0.3238, 0.1742]], "relaxed_in": "r²SCAN+rVV10", "starting_structure": "a guess, made by putting other elements into another crystal's structure, and relaxing or resizing it with learned potentials"}, "ground_state": {"method": "r²SCAN+rVV10", "program": "dft", "energy_above_hull_meV_per_atom": 0, "magnetic_order": "none"}, "notes_on_the_results": {"notes": ["Electrons, whose edge lies at Z: 90 mₑ in the ab plane and 14.0 along c, with a harmonic mean of 32.1. Their density-of-states mass, with all bands and valleys, is 22.7 mₑ. Two bands meet at the edge, to within 5 meV.", "HSE06 puts the conduction bottom at X, so the electrons' masses may differ from these.", "The gap of these bands, 0.76 eV, is well under HSE06's with spin–orbit coupling, 1.32, so their edges may be other states than the real ones, or have other shapes.", "The conduction band may be cerium's 4f, which r²SCAN misplaces.", "The remaining notes are on the crystal's structure and ground state.", "At its size, the gap in r²SCAN+rVV10 is typically 20 to 40% too narrow, by our tests, and can be under half the real one.", "Its Ce comes out tetravalent, with no moment, which is doubtful in a compound without N, O, F or Cl: in our tests Ce was trivalent in all 30 such compounds that had a gap and a measured structure, though most of their formulas ask for that. So the real crystal, if it exists, may have moments on Ce, and then a narrower gap or none, whatever the method's usual error."], "on_the_method": {"known_error": "We have no test on bands as narrow as its electrons', whose masses depend strongly on the functional, and whose real carriers often hop as small polarons."}}, "run_times": {"this_property": ["r²SCAN+rVV10 single point with band energies, 5 runs (18 atoms, 72 k-points): from 8 s (bands at 21 k-points) to 39 s (bands at 320 k-points) on 16 vCPUs (AMD EPYC), summing to 2.1 min.", "BoltzTraP2, band interpolation and Boltzmann transport (18 atoms, 20 bands, 384 irreducible k-points): 4 s on 4 vCPUs (AMD EPYC).", "Together these used 33 vCPU-minutes."]}}